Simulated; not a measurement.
{"material": "Fm-3m KI(100) on Fd-3m Si(100)", "family": "junctions of semiconductors and insulators", "design": {"substrate": "Si", "film": "KI", "fit": 1}, "method": "One abrupt interface between two stoichiometric slabs in vacuum, at 0 K, with the film strained to the substrate. Indices are on the axes of each space group's standard setting. Each crystal was relaxed beforehand in r²SCAN+rVV10 in VASP. The learned potential PET-MAD ranked its faces and endings, and with D3 chose the arrangement, and but for magnetic metals and some other magnets set the film's thinning and inner displacements and each slab's far face, which DFT holds as they are. r²SCAN+rVV10 in our DFT code (PAW, 480 eV, dipole correction) relaxed up to 6 Å on each side of the interface, and the same atoms of each slab alone, for up to three pairs of endings. The values are those of the pair with the highest work of separation less the cost of its two cuts, which is the potential's less what the bare slabs gain in DFT. Band edges are those of the unstrained bulk crystals in HSE06, plus any spin–orbit shift from r²SCAN in VASP, lined up by the atoms' potentials in each slab's middle, and followed to the interface along any field there.", "check_against_measurements": {"summary": "The valence offsets were compared with published measurements on 103 pairs, whatever face was measured, and the conduction offsets on 40, many of them derived from measured gaps. They were 0.91 and 0.93 eV off (root mean square). Half of the valence offsets were within 0.38 eV, but 19 missed by over 1 eV, and the worst by 3.9 eV. Sorted afterwards, those with a face that is said to be made neutral by a partly filled plane, or with a warning of a field, did no better than predicting no change, and those with a gap of over 6 eV were about 1.2 eV off. The work and the dipole are unchecked. About a fifth of the library was added after this comparison: most of its magnets, ordered alloys and semimetals, every crystal of over 24 atoms, and those with Pr, Nd or a noble gas.", "properties": {"valence offset": {"bar": "missed, with a mean error in a change of 0.92 eV, against a bar of 0.35 and 1.76 for predicting no change", "least_change_taken_as_resolved": "0.95 eV"}, "conduction offset": {"bar": "missed, with a mean error in a change of 0.70 eV, against a bar of 0.35 and 1.42 for predicting no change", "least_change_taken_as_resolved": "0.95 eV"}}}, "known_limit": "Our DFT code often warns that a k-mesh, which is shifted off Γ, lacks the crystal's symmetry. For 107 bulk crystals with that warning, the HSE06 gaps were within 0.1 eV of VASP's. Its effect on the slabs is untested.", "warnings": ["Nothing tests how far the two crystals would react in time, or whether this interface could be grown. Other faces, endings or oxygen contents can give very different values."], "substrate": {"formula": "Si", "space_group": "Fd-3m", "lattice_lengths_A": [5.431, 5.431, 5.431], "face": "(100)", "cells_in_the_ending": 1, "outer_planes_before_relaxing": "Si, Si at 1.4 Å, Si at 2.7 Å", "hse06_gap_eV": 1.12, "r2scan_rvv10_gap_without_spin_orbit_coupling_eV": 0.72, "spin_orbit_coupling_included": false, "bare_ionisation_energy_eV": 5.36, "bare_electron_affinity_eV": 4.24}, "film": {"formula": "KI", "space_group": "Fm-3m", "lattice_lengths_A": [7.013, 7.013, 7.013], "face": "(100)", "cells_in_the_ending": 1, "outer_planes_before_relaxing": "KI, KI at 3.5 Å", "on_the_relaxed_bare_face": "each element's outermost atom lies at a depth of 0.0 Å for I and 0.1 Å for K", "note": "The lattice lengths are the unstrained crystal's, and the bare levels the strained film's.", "hse06_gap_eV": 4.71, "r2scan_rvv10_gap_without_spin_orbit_coupling_eV": 4.57, "spin_orbit_coupling_included": true, "bare_ionisation_energy_eV": 5.9, "bare_electron_affinity_eV": 1.19}, "fit": "5 cells of KI(100) on 8 of Si(100), with [031] along [001], in 118.0 Å² and 212 atoms; the film is strained by −2.0% and −2.0% in the plane and +0.5% along its normal", "values": {"valence_offset_eV": -1.63, "conduction_offset_eV": 1.96, "work_of_separation_J_per_m2": 0.27, "shortest_distance_across_A": 2.66, "interface_dipole_eV": -1.09, "alignment": "straddling (type I), with the lower conduction edge in Si and the higher valence edge in Si"}, "standard_errors": {}, "definitions": {"valence_offset_eV": "The film's valence edge less the substrate's.", "conduction_offset_eV": "The film's conduction edge less the substrate's.", "work_of_separation_J_per_m2": "The energy to part the interface into two relaxed slabs, with the film still strained.", "shortest_distance_across_A": "The shortest distance between an atom of the substrate and one of the film.", "interface_dipole_eV": "How far joining raises the film's levels against the substrate's, from where a common vacuum level puts them."}, "search": ["the learned potential PET-MAD, with D3's dispersion, relaxed 32 placings, and has a work of separation of 0.23 J/m² for this one", "Si ends, before relaxing and in one cell of its face, in Si, Si at 1.4 Å, Si at 2.7 Å", "KI ends, before relaxing and in one cell of its face, in KI, KI at 3.5 Å", "the far face of Si, away from the interface, is capped with hydrogen, which the count of atoms includes"], "other_endings": [], "bonding": "shortest distance across 2.66 Å (I–Si, the film's atom first); contacts within 1.17 times their covalent radii and 0.7 Å of both atoms' shortest: I–Si 0.8 per nm² at 2.66 Å, K–Si 3.4 per nm² at 3.34–3.61 Å", "structure": {"cell_A": [[7.681, 7.681, 0.0], [-7.681, 7.681, 0.0], [0.0, 0.0, 57.6]], "symbols": "Si Si Si Si Si Si Si Si Si Si Si Si Si Si Si Si Si H H Si Si Si Si Si Si Si Si Si Si Si Si Si Si Si Si Si H H Si Si Si Si Si Si Si Si Si Si Si Si Si Si Si Si Si H H Si Si Si Si Si Si Si Si Si Si Si Si Si Si Si Si Si H H Si Si Si Si Si Si Si Si Si Si Si Si Si Si Si Si Si H H Si Si Si Si Si Si Si Si Si Si Si Si Si Si Si Si Si H H Si Si Si Si Si Si Si Si Si Si Si Si Si Si Si Si Si H H Si Si Si Si Si Si Si Si Si Si Si Si Si Si Si Si Si H H K I K I K I K I K I K I K I K I K I K I K I K I K I K I K I K I K I K I K I K I K I K I K I K I K I K I K I K I K I K I", "substrate_atoms": 152, "positions_from_the_learned_potential_A": [[-1.92, 6.06, 8.25], [-3.84, 5.74, 9.54], [3.84, 11.5, 10.9], [-1.92, 3.84, 12.25], [-1.92, 5.76, 13.61], [-3.84, 5.76, 14.97], [3.84, 11.52, 16.32], [-1.92, 3.84, 17.68], [-1.92, 5.76, 19.04], [-3.84, 5.76, 20.4], [-3.84, 3.84, 21.75], [-1.92, 3.84, 23.11], [-1.92, 5.76, 24.47], [-3.84, 5.75, 25.76], [-3.83, 3.83, 27.06], [-2.01, 3.94, 28.57], [-2.51, 5.77, 30.02], [-1.93, 7.53, 8.03], [-1.92, 5.5, 6.88], [-1.92, 9.9, 8.25], [-3.84, 9.58, 9.54], [-3.84, 7.66, 10.9], [-1.92, 7.68, 12.25], [-1.92, 9.6, 13.61], [-3.84, 9.6, 14.97], [-3.84, 7.68, 16.32], [-1.92, 7.68, 17.68], [-1.92, 9.6, 19.04], [-3.84, 9.6, 20.4], [-3.84, 7.68, 21.75], [-1.92, 7.68, 23.11], [-1.92, 9.6, 24.47], [-3.84, 9.6, 25.77], [-3.84, 7.67, 27.08], [-2.02, 7.62, 28.58], [-2.92, 9.58, 29.45], [-1.93, 11.37, 8.03], [-1.92, 9.34, 6.88], [1.92, 2.22, 8.25], [-0.0, 1.9, 9.54], [0.0, 15.34, 10.9], [-5.76, 7.68, 12.25], [-5.76, 9.6, 13.61], [0.0, 1.92, 14.97], [0.0, 0.0, 16.32], [-5.76, 7.68, 17.68], [-5.76, 9.6, 19.04], [0.0, 1.92, 20.4], [-7.68, 7.68, 21.75], [-5.76, 7.68, 23.11], [-5.76, 9.6, 24.47], [-0.01, 1.92, 25.89], [0.0, 15.36, 27.3], [-5.67, 7.76, 28.57], [-5.23, 9.65, 29.96], [1.91, 3.69, 8.03], [-5.76, 9.34, 6.88], [1.92, 6.06, 8.25], [-0.0, 5.74, 9.54], [0.0, 3.82, 10.9], [1.92, 3.84, 12.25], [1.92, 5.76, 13.61], [0.0, 5.76, 14.97], [0.0, 3.84, 16.32], [1.92, 3.84, 17.68], [1.92, 5.76, 19.04], [0.0, 5.76, 20.4], [0.0, 3.84, 21.75], [1.92, 3.84, 23.11], [1.92, 5.76, 24.47], [-0.0, 5.77, 25.9], [0.01, 3.84, 27.3], [2.01, 3.84, 28.56], [2.45, 5.75, 29.88], [1.91, 7.53, 8.03], [1.92, 5.5, 6.88], [1.92, 9.9, 8.25], [-0.0, 9.58, 9.54], [0.0, 7.66, 10.9], [1.92, 7.68, 12.25], [1.92, 9.6, 13.61], [0.0, 9.6, 14.97], [0.0, 7.68, 16.32], [1.92, 7.68, 17.68], [1.92, 9.6, 19.04], [0.0, 9.6, 20.4], [0.0, 7.68, 21.75], [1.92, 7.68, 23.11], [1.92, 9.6, 24.47], [-0.01, 9.6, 25.9], [0.01, 7.69, 27.32], [2.02, 7.69, 28.6], [2.49, 9.59, 29.98], [1.91, 11.37, 8.03], [1.92, 9.34, 6.88], [-5.76, 6.06, 8.25], [-0.0, 13.42, 9.54], [0.0, 11.5, 10.9], [1.92, 11.52, 12.25], [1.92, 13.44, 13.61], [0.0, 13.44, 14.97], [-0.0, 11.52, 16.32], [1.92, 11.52, 17.68], [-5.76, 5.76, 19.04], [0.0, 13.44, 20.4], [0.0, 11.52, 21.75], [1.92, 11.52, 23.11], [1.92, 13.44, 24.47], [-0.0, 13.44, 25.89], [0.02, 11.52, 27.31], [2.03, 11.45, 28.57], [-4.79, 5.77, 29.4], [-5.77, 7.53, 8.03], [1.92, 13.18, 6.88], [5.76, 6.06, 8.25], [3.84, 5.74, 9.54], [-3.84, 11.5, 10.9], [-1.92, 11.52, 12.25], [5.76, 5.76, 13.61], [3.84, 5.76, 14.97], [-3.84, 11.52, 16.32], [-1.92, 11.52, 17.68], [-1.92, 13.44, 19.04], [3.84, 5.76, 20.4], [-3.84, 11.52, 21.75], [-1.92, 11.52, 23.11], [5.76, 5.76, 24.47], [3.84, 5.75, 25.76], [3.83, 3.84, 27.08], [-2.01, 11.54, 28.57], [4.83, 5.77, 29.69], [5.75, 7.53, 8.03], [-1.92, 13.18, 6.88], [-1.92, 2.22, 8.25], [3.84, 9.58, 9.54], [3.84, 7.66, 10.9], [5.76, 7.68, 12.25], [5.76, 9.6, 13.61], [3.84, 9.6, 14.97], [3.84, 7.68, 16.32], [5.76, 7.68, 17.68], [-1.92, 1.92, 19.04], [3.84, 9.6, 20.4], [3.84, 7.68, 21.75], [5.76, 7.68, 23.11], [5.76, 9.6, 24.47], [3.84, 9.58, 25.76], [3.81, 7.66, 27.08], [5.66, 7.67, 28.56], [4.77, 9.64, 29.4], [-1.93, 3.69, 8.03], [5.76, 9.34, 6.88], [1.09, 7.4, 50.66], [-0.44, 10.48, 50.72], [-0.44, 10.48, 47.2], [1.1, 7.41, 47.18], [1.09, 7.4, 43.68], [-0.45, 10.47, 43.68], [-0.45, 10.47, 40.16], [1.09, 7.4, 40.16], [1.07, 7.41, 36.72], [-0.44, 10.51, 36.56], [-0.07, 10.25, 32.6], [1.15, 7.22, 33.38], [5.7, 5.87, 50.66], [4.16, 8.94, 50.72], [4.17, 8.94, 47.2], [5.71, 5.87, 47.18], [5.7, 5.86, 43.68], [4.16, 8.93, 43.68], [4.16, 8.93, 40.16], [5.7, 5.86, 40.16], [5.71, 5.85, 36.67], [4.17, 8.92, 36.63], [3.98, 9.0, 33.11], [-1.81, 13.48, 32.11], [-0.44, 2.79, 50.66], [-1.98, 5.87, 50.72], [-1.98, 5.87, 47.2], [-0.44, 2.8, 47.18], [-0.45, 2.79, 43.68], [-1.98, 5.86, 43.68], [-1.98, 5.86, 40.16], [-0.45, 2.79, 40.16], [-0.44, 2.79, 36.6], [-1.99, 5.84, 36.76], [-1.93, 5.82, 33.33], [-0.61, 2.68, 33.1], [-3.51, 8.94, 50.66], [2.63, 4.33, 50.72], [2.63, 4.33, 47.2], [-3.51, 8.94, 47.18], [-3.52, 8.93, 43.68], [2.62, 4.32, 43.68], [2.62, 4.32, 40.16], [-3.52, 8.93, 40.16], [-3.49, 8.93, 36.69], [2.64, 4.32, 36.58], [2.52, 4.12, 32.93], [-3.15, 9.02, 33.32], [2.63, 12.01, 50.66], [-6.59, 7.41, 50.72], [-6.58, 7.4, 47.2], [2.63, 12.02, 47.18], [2.62, 12.0, 43.68], [-6.59, 7.4, 43.68], [-6.59, 7.4, 40.16], [2.62, 12.0, 40.16], [2.61, 12.02, 36.67], [-6.61, 7.41, 36.48], [-6.27, 7.67, 32.8], [2.59, 12.2, 33.25]], "relaxed_positions_A": [[-1.92, 6.06, 8.25], [-3.84, 5.74, 9.54], [3.84, 11.5, 10.9], [-1.92, 3.84, 12.25], [-1.92, 5.76, 13.61], [-3.84, 5.76, 14.97], [3.84, 11.52, 16.32], [-1.92, 3.84, 17.68], [-1.92, 5.76, 19.04], [-3.84, 5.76, 20.4], [-3.84, 3.84, 21.75], [-1.92, 3.84, 23.11], [-1.92, 5.76, 24.47], [-3.83, 5.76, 25.77], [-3.84, 3.84, 27.08], [-2.0, 3.96, 28.58], [-2.52, 5.77, 30.02], [-1.93, 7.53, 8.03], [-1.92, 5.5, 6.88], [-1.92, 9.9, 8.25], [-3.84, 9.58, 9.54], [-3.84, 7.66, 10.9], [-1.92, 7.68, 12.25], [-1.92, 9.6, 13.61], [-3.84, 9.6, 14.97], [-3.84, 7.68, 16.32], [-1.92, 7.68, 17.68], [-1.92, 9.6, 19.04], [-3.84, 9.6, 20.4], [-3.84, 7.68, 21.75], [-1.92, 7.68, 23.11], [-1.92, 9.6, 24.47], [-3.85, 9.59, 25.78], [-3.85, 7.67, 27.1], [-2.0, 7.59, 28.6], [-2.97, 9.55, 29.37], [-1.93, 11.37, 8.03], [-1.92, 9.34, 6.88], [1.92, 2.22, 8.25], [-0.0, 1.9, 9.54], [0.0, 15.34, 10.9], [-5.76, 7.68, 12.25], [-5.76, 9.6, 13.61], [0.0, 1.92, 14.97], [0.0, 0.0, 16.32], [-5.76, 7.68, 17.68], [-5.76, 9.6, 19.04], [0.0, 1.92, 20.4], [-7.68, 7.68, 21.75], [-5.76, 7.68, 23.11], [-5.76, 9.6, 24.47], [-0.01, 1.93, 25.89], [-0.0, 15.36, 27.3], [-5.7, 7.77, 28.61], [-5.23, 9.66, 29.95], [1.91, 3.69, 8.03], [-5.76, 9.34, 6.88], [1.92, 6.06, 8.25], [-0.0, 5.74, 9.54], [0.0, 3.82, 10.9], [1.92, 3.84, 12.25], [1.92, 5.76, 13.61], [0.0, 5.76, 14.97], [0.0, 3.84, 16.32], [1.92, 3.84, 17.68], [1.92, 5.76, 19.04], [0.0, 5.76, 20.4], [0.0, 3.84, 21.75], [1.92, 3.84, 23.11], [1.92, 5.76, 24.47], [-0.0, 5.77, 25.9], [0.0, 3.84, 27.3], [2.0, 3.87, 28.56], [2.43, 5.74, 29.94], [1.91, 7.53, 8.03], [1.92, 5.5, 6.88], [1.92, 9.9, 8.25], [-0.0, 9.58, 9.54], [0.0, 7.66, 10.9], [1.92, 7.68, 12.25], [1.92, 9.6, 13.61], [0.0, 9.6, 14.97], [0.0, 7.68, 16.32], [1.92, 7.68, 17.68], [1.92, 9.6, 19.04], [0.0, 9.6, 20.4], [0.0, 7.68, 21.75], [1.92, 7.68, 23.11], [1.92, 9.6, 24.47], [-0.01, 9.59, 25.9], [0.01, 7.68, 27.32], [2.02, 7.65, 28.6], [2.51, 9.56, 29.94], [1.91, 11.37, 8.03], [1.92, 9.34, 6.88], [-5.76, 6.06, 8.25], [-0.0, 13.42, 9.54], [0.0, 11.5, 10.9], [1.92, 11.52, 12.25], [1.92, 13.44, 13.61], [0.0, 13.44, 14.97], [0.0, 11.52, 16.32], [1.92, 11.52, 17.68], [-5.76, 5.76, 19.04], [0.0, 13.44, 20.4], [0.0, 11.52, 21.75], [1.92, 11.52, 23.11], [1.92, 13.44, 24.47], [0.0, 13.44, 25.9], [0.0, 11.52, 27.31], [2.01, 11.44, 28.59], [-4.8, 5.76, 29.41], [-5.77, 7.53, 8.03], [1.92, 13.18, 6.88], [5.76, 6.06, 8.25], [3.84, 5.74, 9.54], [-3.84, 11.5, 10.9], [-1.92, 11.52, 12.25], [5.76, 5.76, 13.61], [3.84, 5.76, 14.97], [-3.84, 11.52, 16.32], [-1.92, 11.52, 17.68], [-1.92, 13.44, 19.04], [3.84, 5.76, 20.4], [-3.84, 11.52, 21.75], [-1.92, 11.52, 23.11], [5.76, 5.76, 24.47], [3.85, 5.75, 25.76], [3.79, 3.84, 27.08], [-2.03, 11.53, 28.57], [4.79, 5.76, 29.66], [5.75, 7.53, 8.03], [-1.92, 13.18, 6.88], [-1.92, 2.22, 8.25], [3.84, 9.58, 9.54], [3.84, 7.66, 10.9], [5.76, 7.68, 12.25], [5.76, 9.6, 13.61], [3.84, 9.6, 14.97], [3.84, 7.68, 16.32], [5.76, 7.68, 17.68], [-1.92, 1.92, 19.04], [3.84, 9.6, 20.4], [3.84, 7.68, 21.75], [5.76, 7.68, 23.11], [5.76, 9.6, 24.47], [3.84, 9.59, 25.77], [3.79, 7.66, 27.08], [5.65, 7.66, 28.55], [4.75, 9.65, 29.34], [-1.93, 3.69, 8.03], [5.76, 9.34, 6.88], [1.11, 7.42, 50.64], [-0.42, 10.49, 50.7], [-0.42, 10.49, 47.18], [1.12, 7.42, 47.15], [1.11, 7.41, 43.65], [-0.43, 10.48, 43.65], [-0.43, 10.48, 40.13], [1.11, 7.41, 40.13], [1.08, 7.42, 36.71], [-0.42, 10.52, 36.53], [-0.13, 10.32, 32.65], [1.15, 7.28, 33.36], [5.72, 5.88, 50.64], [4.18, 8.96, 50.7], [4.19, 8.95, 47.18], [5.72, 5.88, 47.15], [5.72, 5.87, 43.65], [4.18, 8.95, 43.65], [4.18, 8.95, 40.13], [5.72, 5.87, 40.13], [5.73, 5.87, 36.65], [4.19, 8.93, 36.6], [4.02, 9.0, 33.1], [-1.82, 13.51, 32.09], [-0.42, 2.81, 50.64], [-1.96, 5.88, 50.7], [-1.96, 5.88, 47.18], [-0.42, 2.81, 47.15], [-0.43, 2.8, 43.65], [-1.96, 5.87, 43.65], [-1.96, 5.87, 40.13], [-0.43, 2.8, 40.13], [-0.42, 2.8, 36.55], [-1.98, 5.85, 36.73], [-1.9, 5.84, 33.3], [-0.6, 2.71, 32.98], [-3.5, 8.95, 50.64], [2.65, 4.35, 50.7], [2.65, 4.34, 47.18], [-3.49, 8.96, 47.15], [-3.5, 8.95, 43.65], [2.64, 4.34, 43.65], [2.64, 4.34, 40.13], [-3.5, 8.95, 40.13], [-3.48, 8.94, 36.65], [2.66, 4.34, 36.57], [2.55, 4.18, 32.97], [-3.16, 9.02, 33.23], [2.65, 12.02, 50.64], [-6.57, 7.42, 50.7], [-6.56, 7.42, 47.18], [2.65, 12.03, 47.15], [2.64, 12.02, 43.65], [-6.57, 7.41, 43.65], [-6.57, 7.41, 40.13], [2.64, 12.02, 40.13], [2.63, 12.03, 36.6], [-6.59, 7.42, 36.46], [-6.3, 7.67, 32.76], [2.6, 12.22, 33.09]], "largest_force_eV_per_A": 0.034}, "run_times": ["structure search with the learned potential PET-MAD and D3 (212 atoms): 517 s on 16 vCPUs (AMD EPYC).", "r²SCAN+rVV10 potentials and edges of a bulk crystal in our DFT code, 2 runs (2 atoms): 4 to 5 s each on 16 vCPUs (AMD EPYC, Intel Xeon).", "HSE06 band edges of a bulk crystal in our DFT code, 2 runs (2 atoms): 6 to 7 s each on 16 vCPUs (AMD EPYC, Intel Xeon).", "r²SCAN+rVV10 relaxation of a slab in our DFT code, 3 runs (60 to 212 atoms): 30 to 390 s each on 16 vCPUs (AMD EPYC, Intel Xeon).", "r²SCAN+rVV10 single point of a slab in our DFT code, 3 runs (60 to 212 atoms): 22 to 131 s each on 16 vCPUs (AMD EPYC, Intel Xeon)."]}